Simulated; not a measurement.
{"series": "Reactions with HBr in the gas: protolysis, by its H–Br, at a precursor's CH3O", "what_changes": "the precursor, which may be a fragment of one or the product of its earlier exchanges, and may never have been made", "about": "These values are gathered from the members' own records, and the series may have further members that aren't given here. A pair of members is compared in the methods that have both. The methods disagree on it if two put it in opposite orders, each by more than any stated margin, and it's otherwise too close to tell if one is within that margin. Signs are counted likewise. A percentage is null where the mean size is within the margin. Agreement between methods doesn't show that they're right.", "quantities": [{"quantity": "the reaction's enthalpy at 298 K, in kJ/mol", "methods_and_checks": ["Single points in def2-TZVPD in PySCF, on ωB97X-D3(BJ) structures (or in a few cases ωB97X-V's) that the learned potential OrbMol-v2 proposed, with harmonic thermal terms. Each is one reaction of free molecules in the gas, which was listed by rule, and the pair may react faster in another way. Against measurements on small molecules, ωB97M-V missed three of our five marks. Its reaction enthalpies are off by 7 kJ/mol on average (8%) in 27 cases with no transition metal, which passed, and by 20 (24%) in 14 with one, which missed. Its 16 rates of abstraction are off threefold on average, which passed. Its 12 other rates are off twentyfold, and their changes between like cases by 106%, which missed. The worst are its only two of transition metals: Ti(NMe2)4 with NH3 is ten million times too slow, for no known reason, and Fe(CO)4 with H2, which changes spin, 20,000 times too fast. Its 20 activation energies are off by 7 kJ/mol (42%), which missed. In that order CCSD(T), which lacks that Ti case, is off by 6%, 16%, elevenfold, eightfold and 21%. Four more cases have no calculated rate. Nearly all the rates are of silanes and germanes, and none is of Mo, W, Ru, Rh or Ir, nor of an exchange between centres, a silylation, an addition to an oxo or a transfer of O."], "members": [{"member": "Hf(CH3O)4 + HBr → Hf(CH3O)3Br + CH3OH", "ωB97M-V": -37.6, "PW6B95-D3(BJ)": -38.9, "PBE0-D3(BJ)": -42.9, "r²SCAN-D4": -39.0}, {"member": "Si(OCH3)4 + HBr → SiBr(OCH3)3 + CH3OH", "ωB97M-V": 17.4, "PW6B95-D3(BJ)": 13.6, "PBE0-D3(BJ)": 9.0, "r²SCAN-D4": 16.5}], "agreement": {"margin": 4.0, "all methods": {"on_each_member's_sign": {"agree": 2, "disagree": 0}, "on_each_pair's_order": {"agree": 1, "disagree": 0}}, "PW6B95-D3(BJ) against ωB97M-V": {"on_each_member's_sign": {"agree": 2, "disagree": 0}, "on_each_pair's_order": {"agree": 1, "disagree": 0}, "mean_difference": -2.55, "mean_absolute_difference_as_percent_of_the_mean_size": 9.3, "mean_absolute_difference_in_changes_between_members_as_percent_of_their_mean_size": 4.5}, "PBE0-D3(BJ) against ωB97M-V": {"on_each_member's_sign": {"agree": 2, "disagree": 0}, "on_each_pair's_order": {"agree": 1, "disagree": 0}, "mean_difference": -6.85, "mean_absolute_difference_as_percent_of_the_mean_size": 24.9, "mean_absolute_difference_in_changes_between_members_as_percent_of_their_mean_size": 5.6}, "r²SCAN-D4 against ωB97M-V": {"on_each_member's_sign": {"agree": 2, "disagree": 0}, "on_each_pair's_order": {"agree": 1, "disagree": 0}, "mean_difference": -1.15, "mean_absolute_difference_as_percent_of_the_mean_size": 4.2, "mean_absolute_difference_in_changes_between_members_as_percent_of_their_mean_size": 0.9}}}]}